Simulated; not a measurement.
{"material": "Cmcm ZrSi(001) on C2/m HgCdO₂(100)", "family": "metals on semiconductors and insulators", "design": {"substrate": "HgCdO2", "film": "ZrSi", "fit": 1}, "method": "One abrupt interface between two stoichiometric slabs in vacuum, at 0 K, with the film strained to the substrate. Indices are on the axes of each space group's standard setting. Each crystal was relaxed beforehand in r²SCAN+rVV10 in VASP. The learned potential PET-MAD ranked its faces and endings, and with D3 chose the arrangement, and but for magnetic metals and some other magnets set the film's thinning and inner displacements and each slab's far face, which DFT holds as they are. r²SCAN+rVV10 in our DFT code (PAW, 480 eV, dipole correction) relaxed up to 6 Å on each side of the interface, and the same atoms of each slab alone, for up to three pairs of endings. The values are those of the pair with the highest work of separation less the cost of its two cuts, which is the potential's less what the bare slabs gain in DFT. Band edges are those of the unstrained bulk crystals in HSE06, plus any spin–orbit shift from r²SCAN in VASP, lined up by the atoms' potentials in each slab's middle, and followed to the interface along any field there.", "check_against_measurements": {"summary": "The barriers were compared with published measurements on 249 pairs, whatever face was measured and with a pair's two barriers related by its measured gap, and were 0.45 eV off for electrons and 0.53 for holes (root mean square), with the largest misses on wide gaps. Their differences between two substrates under one metal beat predicting none, though for electrons only narrowly without the gaps of over 5 eV, but those between two metals on one substrate didn't: they were 0.44 eV off against 0.38, though 70% of those measured at 0.2 eV or more had the right sign. The works were compared with those of 62 pairs, mostly from liquid drops on ceramics or glass and then raised by 28% (the median by which the solid metals' calculated surface energies exceed their liquids' measured surface tensions), and were 0.76 J/m² too high on average, most of all on nitrides, SiC and diamond, and their differences were worse than predicting none (1.04 against 0.54 J/m²). The dipole is unchecked. Where two metals' barriers were calculated to differ by 0.65 eV or more, the measured difference was typically a third of that, so a ranking of metals is the calculation's, and may not hold in real contacts. The 25 electron barriers that were calculated at 0.6 eV or less, with 1.5 eV or more for holes, were 0.5 eV too low on average. About a fifth of the library was added after this comparison: most of its magnets, ordered alloys and semimetals, every crystal of over 24 atoms, and those with Pr, Nd or a noble gas. Eleven electron barriers with those metals, seven of them Cr's, were then 0.77 eV off, or 0.43 without Cr on BN, which was 2.2 eV too low. Three more were stopped unfinished.", "properties": {"electron barrier": {"bar": "missed, with an error in a change of substrate of 0.63 eV, against a bar of 0.40 and 1.31 for predicting no change", "least_change_taken_as_resolved": "0.65 eV"}, "hole barrier": {"bar": "missed, with an error in a change of substrate of 0.80 eV, against a bar of 0.40 and 1.71 for predicting no change", "least_change_taken_as_resolved": "0.8 eV"}}, "failed": {"a barrier's change between two metals on one substrate": "an error of 0.44 eV, against a bar of 0.40 and 0.38 for predicting no change", "work of separation": "an error in a change of 1.04 J/m², against a bar of 0.45 and 0.54 for predicting no change"}}, "known_limit": "Against measurements of liquid metals on crystals with a gap, this method's works of separation did worse than predicting no change. They are those of ideal, clean faces, and can be many times the measured ones, above all on diamond, SiC and nitrides. Our DFT code often warns that a k-mesh, which is shifted off Γ, lacks the crystal's symmetry. For 107 bulk crystals with that warning, the HSE06 gaps were within 0.1 eV of VASP's. Its effect on the slabs is untested.", "warnings": ["Nothing tests how far the two crystals would react in time, or whether this interface could be grown. Other faces, endings or oxygen contents can give very different values."], "caution": "Some of these results are doubtful; see the notes after them.", "substrate": {"formula": "HgCdO2", "space_group": "C2/m", "lattice_lengths_A": [6.019, 3.463, 6.466], "face": "(100)", "cells_in_the_ending": 1, "outer_planes_before_relaxing": "O, HgCd at 0.7 Å, O at 1.4 Å, O at 2.9 Å", "on_the_relaxed_bare_face": "each element's outermost atom lies at a depth of 0.0 Å for O, 0.5 Å for Hg and 0.6 Å for Cd", "hse06_gap_eV": 1.85, "r2scan_rvv10_gap_without_spin_orbit_coupling_eV": 0.79, "spin_orbit_coupling_included": true, "bare_ionisation_energy_eV": 6.46, "bare_electron_affinity_eV": 4.61}, "film": {"formula": "ZrSi", "space_group": "Cmcm", "lattice_lengths_A": [3.763, 9.933, 3.751], "face": "(001)", "cells_in_the_ending": 1, "outer_planes_before_relaxing": "ZrSi, ZrSi at 1.9 Å", "on_the_relaxed_bare_face": "each element's outermost atom lies at a depth of 0.0 Å for Si and 0.2 Å for Zr", "note": "The lattice lengths are the unstrained crystal's, and the bare levels the strained film's.", "bare_work_function_eV": 3.56}, "fit": "5 cells of ZrSi(001) on 4 of HgCdO₂(100), with [3-10] along [011], in 89.6 Å² and 198 atoms; the film is strained by −1.6% and −2.6% in the plane and +1.6% along its normal", "values": {"electron_barrier_eV": -0.13, "hole_barrier_eV": 1.98, "work_of_separation_J_per_m2": 2.82, "shortest_distance_across_A": 1.69, "interface_dipole_eV": -0.91}, "standard_errors": {"electron_barrier_eV": 0.2, "hole_barrier_eV": 0.2, "interface_dipole_eV": 0.2}, "definitions": {"electron_barrier_eV": "The substrate's conduction edge less the Fermi level.", "hole_barrier_eV": "The Fermi level less the substrate's valence edge.", "work_of_separation_J_per_m2": "The energy to part the interface into two relaxed slabs, with the film still strained.", "shortest_distance_across_A": "The shortest distance between an atom of the substrate and one of the film.", "interface_dipole_eV": "How far joining raises the film's levels against the substrate's, from where a common vacuum level puts them.", "standard_errors": "Rough allowances for tied endings, a field in a slab, charge in r²SCAN's bands or a semimetal's gap on the k-mesh. They aren't statistical, and leave out the method's own error."}, "search": ["the learned potential PET-MAD, with D3's dispersion, relaxed 32 placings, and has a work of separation of 3.01 J/m² for this one", "HgCdO₂ ends, before relaxing and in one cell of its face, in O, HgCd at 0.7 Å, O at 1.4 Å, O at 2.9 Å", "ZrSi ends, before relaxing and in one cell of its face, in ZrSi, ZrSi at 1.9 Å"], "other_endings": [], "bonding": "shortest distance across 1.69 Å (Si–O, the film's atom first); contacts within 1.17 times their covalent radii and 0.7 Å of both atoms' shortest: Si–O 2.2 per nm² at 1.69–1.72 Å, Zr–O 7.8 per nm² at 1.94–2.21 Å, Si–Cd 1.1 per nm² at 2.98 Å", "structure": {"cell_A": [[3.463, 6.466, 0.0], [-10.39, 6.466, 0.0], [0.0, 0.0, 50.4]], "symbols": "O Hg Cd O O Hg Cd O O Hg Cd O O Hg Cd O O Hg Cd O O Hg Cd O O Hg Cd O O Hg Cd O O Hg Cd O O Hg Cd O O Hg Cd O O Hg Cd O O Hg Cd O O Hg Cd O O Hg Cd O O Hg Cd O O Hg Cd O O Hg Cd O O Hg Cd O O Hg Cd O O Hg Cd O O Hg Cd O O Hg Cd O O Hg Cd O O Hg Cd O O Hg Cd O O Hg Cd O O Hg Cd O O Hg Cd O O Hg Cd O O Hg Cd O O Hg Cd O Zr Si Zr Si Zr Si Zr Si Zr Si Zr Si Zr Si Zr Si Zr Si Zr Si Zr Si Zr Si Zr Si Zr Si Zr Si Zr Si Zr Si Zr Si Zr Si Zr Si Zr Si Zr Si Zr Si Zr Si Zr Si Zr Si Zr Si Zr Si Zr Si Zr Si Zr Si Zr Si Zr Si Zr Si Zr Si", "substrate_atoms": 128, "positions_from_the_learned_potential_A": [[-5.19, 10.07, 7.57], [-8.66, 5.49, 8.09], [-6.93, 8.83, 8.2], [-5.2, 7.39, 8.64], [-6.93, 9.18, 10.44], [-6.93, 11.04, 11.06], [-5.2, 7.8, 10.98], [-6.93, 12.91, 11.65], [-5.19, 8.35, 13.22], [-5.19, 10.22, 13.9], [-6.93, 6.99, 13.9], [-8.66, 5.63, 14.59], [-6.93, 7.6, 16.13], [-6.93, 9.47, 16.82], [-8.66, 6.24, 16.82], [-6.93, 11.34, 17.5], [-5.19, 6.85, 19.05], [-5.19, 8.72, 19.73], [-6.93, 11.95, 19.73], [-5.19, 10.59, 20.42], [-6.93, 12.57, 21.96], [-6.93, 7.97, 22.65], [-5.19, 11.2, 22.65], [-6.93, 9.84, 23.33], [-5.23, 11.81, 24.92], [-5.16, 7.16, 25.57], [-6.95, 10.39, 25.56], [-5.21, 9.03, 26.22], [-6.94, 10.85, 27.84], [-6.69, 6.23, 28.45], [-5.17, 9.78, 28.36], [-6.8, 8.02, 29.42], [-5.19, 3.6, 7.57], [-5.19, 5.49, 8.09], [-3.46, 8.83, 8.2], [-1.73, 7.39, 8.64], [-3.46, 9.18, 10.44], [-6.93, 4.57, 11.06], [-1.73, 7.8, 10.98], [-6.93, 6.44, 11.65], [-1.73, 8.35, 13.22], [-5.19, 3.76, 13.9], [-3.46, 6.99, 13.9], [-5.19, 5.63, 14.59], [-3.46, 7.6, 16.13], [-3.46, 9.47, 16.82], [-5.19, 6.24, 16.82], [-6.93, 4.88, 17.5], [-1.73, 6.85, 19.05], [-1.73, 8.72, 19.73], [-6.93, 5.49, 19.73], [-5.19, 4.12, 20.42], [-6.93, 6.1, 21.96], [-3.46, 7.97, 22.65], [-5.19, 4.74, 22.65], [-3.46, 9.84, 23.33], [-5.14, 5.31, 24.9], [-1.66, 7.15, 25.57], [-3.47, 10.4, 25.45], [-1.64, 9.05, 26.18], [-6.77, 4.45, 27.61], [-3.45, 6.19, 28.17], [-1.75, 9.48, 28.3], [-3.6, 8.81, 29.43], [1.73, 3.6, 7.57], [1.73, 5.49, 8.09], [-0.0, 2.37, 8.2], [-8.66, 7.39, 8.64], [0.0, 2.71, 10.44], [0.0, 4.57, 11.06], [-8.66, 7.8, 10.98], [-0.0, 6.44, 11.65], [-8.66, 8.35, 13.22], [1.73, 3.76, 13.9], [0.0, 0.53, 13.9], [1.73, 5.63, 14.59], [0.0, 1.14, 16.13], [0.0, 3.01, 16.82], [1.73, 6.24, 16.82], [0.0, 4.88, 17.5], [-8.66, 6.85, 19.05], [-8.66, 8.72, 19.73], [-0.0, 5.49, 19.73], [1.73, 4.12, 20.42], [0.0, 6.1, 21.96], [0.0, 1.5, 22.65], [1.73, 4.74, 22.65], [0.0, 3.37, 23.33], [1.69, 5.32, 24.98], [-8.75, 7.15, 25.67], [0.0, 3.89, 25.49], [-8.81, 9.01, 26.41], [0.1, 3.91, 29.24], [2.89, 6.39, 28.51], [-8.43, 9.42, 28.55], [0.66, 1.48, 30.99], [-1.73, 3.6, 7.57], [-1.73, 5.49, 8.09], [-3.46, 2.37, 8.2], [1.73, 7.39, 8.64], [-3.46, 2.71, 10.44], [-3.46, 4.57, 11.06], [-1.73, 1.33, 10.98], [-3.46, 6.44, 11.65], [-1.73, 1.89, 13.22], [-1.73, 3.76, 13.9], [0.0, 6.99, 13.9], [-1.73, 5.63, 14.59], [0.0, 7.6, 16.13], [-3.46, 3.01, 16.82], [-1.73, 6.24, 16.82], [-3.46, 4.88, 17.5], [1.73, 6.85, 19.05], [-1.73, 2.26, 19.73], [-3.46, 5.49, 19.73], [-1.73, 4.12, 20.42], [-3.46, 6.1, 21.96], [0.0, 7.97, 22.65], [-1.73, 4.74, 22.65], [-3.46, 3.37, 23.33], [-1.7, 5.26, 24.95], [1.69, 7.2, 25.63], [-3.44, 3.94, 25.48], [-1.74, 2.63, 26.34], [-3.29, 3.7, 29.23], [-0.26, 6.41, 28.27], [-1.54, 2.51, 28.53], [-1.18, 8.2, 30.41], [-3.21, 8.48, 42.66], [-4.21, 11.1, 42.83], [-5.68, 4.56, 40.89], [-1.24, 8.51, 40.87], [-3.21, 8.48, 38.98], [-4.17, 10.99, 38.98], [-5.68, 4.57, 37.09], [-1.24, 8.52, 37.09], [-3.21, 8.48, 35.21], [-4.17, 11.0, 35.22], [-5.67, 4.56, 33.29], [-1.23, 8.5, 33.34], [-3.18, 8.5, 31.27], [-4.22, 11.17, 31.4], [0.26, 4.61, 42.66], [-0.75, 7.22, 42.83], [1.25, 7.15, 40.89], [2.23, 4.63, 40.87], [0.26, 4.6, 38.98], [-0.71, 7.11, 38.98], [1.25, 7.15, 37.09], [2.22, 4.64, 37.09], [0.24, 4.6, 35.2], [-0.73, 7.1, 35.21], [1.26, 7.16, 33.35], [2.18, 4.65, 33.32], [0.31, 4.47, 31.1], [-0.68, 6.95, 31.47], [-6.67, 7.19, 42.66], [-7.68, 9.8, 42.83], [-5.68, 9.74, 40.89], [-4.7, 7.21, 40.87], [-6.67, 7.19, 38.98], [-7.64, 9.69, 38.98], [-5.68, 9.74, 37.09], [-4.7, 7.23, 37.09], [-6.67, 7.21, 35.22], [-7.65, 9.71, 35.2], [-5.67, 9.78, 33.32], [-4.73, 7.25, 33.3], [-6.69, 7.27, 31.34], [-7.58, 9.91, 31.42], [-3.21, 3.31, 42.66], [-4.21, 5.92, 42.83], [-2.21, 5.86, 40.89], [-1.24, 3.33, 40.87], [-3.21, 3.31, 38.98], [-4.17, 5.82, 38.98], [-2.22, 5.86, 37.09], [-1.24, 3.35, 37.09], [-3.19, 3.31, 35.2], [-4.19, 5.82, 35.21], [-2.28, 5.85, 33.31], [-1.24, 3.37, 33.19], [-3.32, 3.3, 31.15], [-4.27, 5.96, 31.37], [-6.67, 12.36, 42.66], [-0.75, 2.04, 42.83], [-9.14, 8.44, 40.89], [-8.16, 5.92, 40.87], [-6.67, 12.36, 38.98], [-0.71, 1.94, 38.98], [-9.14, 8.45, 37.09], [-8.17, 5.94, 37.09], [-6.66, 12.38, 35.2], [-0.71, 1.97, 35.2], [-9.15, 8.47, 33.24], [-8.12, 5.97, 33.34], [-6.62, 12.42, 31.53], [-1.0, 1.88, 31.33]], "relaxed_positions_A": [[-5.19, 10.07, 7.57], [-8.66, 5.49, 8.09], [-6.93, 8.83, 8.2], [-5.2, 7.39, 8.64], [-6.93, 9.18, 10.44], [-6.93, 11.04, 11.06], [-5.2, 7.8, 10.98], [-6.93, 12.91, 11.65], [-5.19, 8.35, 13.22], [-5.19, 10.22, 13.9], [-6.93, 6.99, 13.9], [-8.66, 5.63, 14.59], [-6.93, 7.6, 16.13], [-6.93, 9.47, 16.82], [-8.66, 6.24, 16.82], [-6.93, 11.34, 17.5], [-5.19, 6.85, 19.05], [-5.19, 8.72, 19.73], [-6.93, 11.95, 19.73], [-5.19, 10.59, 20.42], [-6.93, 12.57, 21.96], [-6.93, 7.97, 22.65], [-5.19, 11.2, 22.65], [-6.93, 9.84, 23.33], [-5.22, 11.86, 24.9], [-5.19, 7.2, 25.52], [-6.94, 10.45, 25.58], [-5.21, 9.06, 26.18], [-6.84, 10.89, 27.85], [-6.73, 6.21, 28.43], [-5.15, 9.69, 28.35], [-6.8, 8.01, 29.37], [-5.19, 3.6, 7.57], [-5.19, 5.49, 8.09], [-3.46, 8.83, 8.2], [-1.73, 7.39, 8.64], [-3.46, 9.18, 10.44], [-6.93, 4.57, 11.06], [-1.73, 7.8, 10.98], [-6.93, 6.44, 11.65], [-1.73, 8.35, 13.22], [-5.19, 3.76, 13.9], [-3.46, 6.99, 13.9], [-5.19, 5.63, 14.59], [-3.46, 7.6, 16.13], [-3.46, 9.47, 16.82], [-5.19, 6.24, 16.82], [-6.93, 4.88, 17.5], [-1.73, 6.85, 19.05], [-1.73, 8.72, 19.73], [-6.93, 5.49, 19.73], [-5.19, 4.12, 20.42], [-6.93, 6.1, 21.96], [-3.46, 7.97, 22.65], [-5.19, 4.74, 22.65], [-3.46, 9.84, 23.33], [-5.15, 5.33, 24.86], [-1.65, 7.2, 25.51], [-3.47, 10.44, 25.46], [-1.63, 9.1, 26.13], [-6.76, 4.42, 27.62], [-3.43, 6.12, 28.01], [-1.73, 9.42, 28.28], [-3.55, 8.65, 29.34], [1.73, 3.6, 7.57], [1.73, 5.49, 8.09], [-0.0, 2.37, 8.2], [-8.66, 7.39, 8.64], [0.0, 2.71, 10.44], [0.0, 4.57, 11.06], [-8.66, 7.8, 10.98], [-0.0, 6.44, 11.65], [-8.66, 8.35, 13.22], [1.73, 3.76, 13.9], [0.0, 0.53, 13.9], [1.73, 5.63, 14.59], [0.0, 1.14, 16.13], [0.0, 3.01, 16.82], [1.73, 6.24, 16.82], [0.0, 4.88, 17.5], [-8.66, 6.85, 19.05], [-8.66, 8.72, 19.73], [0.0, 5.49, 19.73], [1.73, 4.12, 20.42], [0.0, 6.1, 21.96], [0.0, 1.5, 22.65], [1.73, 4.74, 22.65], [0.0, 3.37, 23.33], [1.7, 5.38, 24.94], [-8.73, 7.22, 25.67], [0.02, 3.96, 25.51], [-8.77, 9.09, 26.42], [0.12, 4.06, 29.18], [2.99, 6.48, 28.39], [-8.4, 9.52, 28.58], [0.59, 1.46, 30.9], [-1.73, 3.6, 7.57], [-1.73, 5.49, 8.09], [-3.46, 2.37, 8.2], [1.73, 7.39, 8.64], [-3.46, 2.71, 10.44], [-3.46, 4.57, 11.06], [-1.73, 1.33, 10.98], [-3.46, 6.44, 11.65], [-1.73, 1.89, 13.22], [-1.73, 3.76, 13.9], [0.0, 6.99, 13.9], [-1.73, 5.63, 14.59], [0.0, 7.6, 16.13], [-3.46, 3.01, 16.82], [-1.73, 6.24, 16.82], [-3.46, 4.88, 17.5], [1.73, 6.85, 19.05], [-1.73, 2.26, 19.73], [-3.46, 5.49, 19.73], [-1.73, 4.12, 20.42], [-3.46, 6.1, 21.96], [0.0, 7.97, 22.65], [-1.73, 4.74, 22.65], [-3.46, 3.37, 23.33], [-1.69, 5.3, 24.89], [1.7, 7.28, 25.6], [-3.43, 4.01, 25.49], [-1.72, 2.72, 26.33], [-3.32, 3.73, 29.19], [-0.24, 6.43, 28.2], [-1.51, 2.59, 28.55], [-1.16, 8.23, 30.41], [-3.23, 8.52, 42.69], [-4.24, 11.13, 42.86], [-5.7, 4.6, 40.92], [-1.26, 8.54, 40.9], [-3.23, 8.52, 39.0], [-4.2, 11.02, 39.0], [-5.71, 4.6, 37.12], [-1.27, 8.56, 37.12], [-3.23, 8.51, 35.23], [-4.19, 11.03, 35.24], [-5.69, 4.61, 33.33], [-1.27, 8.55, 33.34], [-3.19, 8.52, 31.24], [-4.2, 11.17, 31.39], [0.23, 4.64, 42.69], [-0.78, 7.25, 42.86], [1.22, 7.18, 40.92], [2.2, 4.66, 40.9], [0.23, 4.64, 39.0], [-0.74, 7.14, 39.0], [1.22, 7.19, 37.12], [2.2, 4.68, 37.12], [0.22, 4.63, 35.22], [-0.75, 7.15, 35.22], [1.23, 7.21, 33.34], [2.13, 4.68, 33.31], [0.24, 4.51, 31.1], [-0.69, 6.98, 31.44], [-6.7, 7.23, 42.69], [-7.7, 9.84, 42.86], [-5.7, 9.77, 40.92], [-4.73, 7.25, 40.9], [-6.7, 7.23, 39.0], [-7.66, 9.73, 39.0], [-5.71, 9.78, 37.12], [-4.73, 7.26, 37.12], [-6.7, 7.24, 35.24], [-7.68, 9.74, 35.21], [-5.7, 9.82, 33.33], [-4.75, 7.3, 33.29], [-6.71, 7.3, 31.32], [-7.62, 9.91, 31.43], [-3.23, 3.35, 42.69], [-4.24, 5.96, 42.86], [-2.24, 5.89, 40.92], [-1.26, 3.37, 40.9], [-3.23, 3.35, 39.0], [-4.2, 5.85, 39.0], [-2.24, 5.9, 37.12], [-1.27, 3.39, 37.12], [-3.23, 3.35, 35.23], [-4.22, 5.87, 35.23], [-2.29, 5.91, 33.32], [-1.3, 3.41, 33.22], [-3.34, 3.36, 31.14], [-4.29, 5.97, 31.38], [-6.7, 12.4, 42.69], [-0.78, 2.08, 42.86], [-9.17, 8.48, 40.92], [-8.19, 5.96, 40.9], [-6.7, 12.4, 39.0], [-0.74, 1.97, 39.0], [-9.17, 8.48, 37.12], [-8.19, 5.97, 37.12], [-6.69, 12.4, 35.2], [-0.74, 2.0, 35.21], [-9.21, 8.5, 33.24], [-8.14, 6.0, 33.33], [-6.63, 12.44, 31.56], [-1.0, 1.96, 31.33]], "largest_force_eV_per_A": 0.044}, "notes_on_the_results": {"warnings": ["The Fermi level has reached r²SCAN's own conduction band, whose carriers hold it back, so the barriers are less sure. The edges are read just behind the relaxed atoms.", "A negative barrier's size isn't reliable, since the edges were corrected after the charge had settled, and the k-mesh misses the band's extremum. It means that there is little or no barrier, and that the other is about the gap.", "The joined cell has rearranged, moving an atom of O in HgCdO₂ by 1.9 Å, and another search could end elsewhere.", "The crystals have begun to react or mix, and the values include that. These atoms have lost at least half of their shortest bonds to their own crystal, and are bonded to the other: 3 O of HgCdO₂ (from Hg to Zr), 2 Hg of HgCdO₂ (from O to Zr) and 2 O of HgCdO₂ (from Hg to Si)."]}, "run_times": ["structure search with the learned potential PET-MAD and D3 (198 atoms): 551 s on 16 vCPUs (AMD EPYC).", "r²SCAN+rVV10 potentials and edges of a bulk crystal in our DFT code (4 atoms): 4 s on 16 vCPUs (AMD EPYC).", "HSE06 band edges of a bulk crystal in our DFT code (4 atoms): 6 s on 16 vCPUs (AMD EPYC).", "r²SCAN+rVV10 relaxation of a slab in our DFT code, 3 runs (70 to 198 atoms): 49 to 1,582 s each on 16 vCPUs (AMD EPYC, Intel Xeon).", "r²SCAN+rVV10 single point of a slab in our DFT code (198 atoms): 592 s on 60 vCPUs (Intel Xeon).", "r²SCAN+rVV10 single point of a slab in our DFT code, 2 runs (70 to 128 atoms): 41 to 209 s each on 16 vCPUs (AMD EPYC)."]}